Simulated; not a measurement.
{"film": "amorphous In–Ga oxide (In:Ga = 1:2)", "defect": "one added Cl", "series": "Added Cl atoms in amorphous In–Ga oxide (In:Ga = 1:2), from site to site", "method": "Plane-wave PAW DFT in our DFT code, at the one k-point (¼, ¼, ¼) and at the film's own fixed lattice. r²SCAN found the structures, with the middle of a smooth cutoff at 330 eV in the searches and then at 540 eV. HSE06, DD-PBE0 and HISS are single points at those structures, at 510 eV. DD-PBE0 has 1/ε∞ = 0.284 of exact exchange, by the film's calculated ε∞, and HISS is a double range-separated hybrid. An even number of electrons was relaxed without spin, and then tested for a lower magnetic state in r²SCAN, but not in the hybrids. \"HSE06, relaxed\" is no single point, but has each structure converged again in HSE06. At each charge DFT relaxed starting structures about the site. Where a first round of those gave a form of the wanted sort, with an even number of electrons, a learned potential proposed more. The lowest form of that sort was taken, which needn't be the lowest in the cell. Where hops were searched, it then settled, step by step, into any lower minimum that it reaches with its charge kept, either over less than 0.2 eV or, if that minimum is no hop away, by a way no higher than its lowest hop. The film wasn't annealed about it. Only the ion Cl⁻ was searched, between the film's atoms or in the place of an O that it pushes out. The first starts lay within about 3.5 Å of the chosen O, and were followed wherever they relaxed to. A hop moves the defect by over 1.5 Å, or changes which anions are bonded to each other. It keeps its charge all the way, and in r²SCAN has a barrier back of at least 0.15 eV. Ways on which the charge leaves for a band weren't aimed at, and don't count. A move of under 2.5 Å counts only if the ion both loses a metal and gains one. Changing places with an O was hardly searched. A hop may only cross the void that it's in, and leaving that can take several times as much, so the lowest doesn't show how mobile it is. A hop's barrier is r²SCAN's highest saddle over the start, with no zero-point energy or correction for images. Where it has several, those within 0.1 eV of that one were tested too, and some lower ones, as where its prefactor is large. Its rate adds the waiting time over any of them that lengthens the wait by a quarter or more in some method. An untested one may still be the slowest. A rate is along that one way, and counts no time in any minimum but the start. A hop's end may fall further. A single hop may be undone, so these aren't the activation energies of diffusion. Climbing-image nudged elastic bands (NEBs) ran towards the likeliest neighbouring minima. A saddle was sought at each hump, and any that converged was relaxed down both sides, until saddles, or NEBs with no hump, joined the two ends, or a few rounds had run. The lowest hops found are given, with each sort of end in turn. Rates are from harmonic transition-state theory with quantum modes and no thermal expansion, times Skodje and Truhlar's tunnelling factor for a parabolic barrier. A prefactor is one saddle's rate divided by exp(−barrier/kT), so it includes the zero-point energy, which the barrier leaves out. Every method's rate has r²SCAN's prefactor, in which any other mode within 15 cm⁻¹ of zero counts as 15. The modes are the whole cell's, at the lower cutoff. Structures and charges are r²SCAN's. A way that was still unjoined after a few rounds of NEBs was dropped, unless those put it under every joined hop, in which case more were run. In, Ga and Zn count as bonded to O, F or N within 2.65, 2.35 and 2.5 Å, and to Cl within 0.35 more. Two anions are bonded within 2.1 Å, or 2.3 with Cl. A metal's count of O leaves out an added O₂. Its bond to O is broken or made if it passes that length by 0.15 Å on both sides.", "film's_making": "The film is modelled by 8 cubic, periodic and stoichiometric cells of 180 atoms, with no surface and no hydrogen of their own. A learned potential cooled each from a melt, at 10 K/ps from 1,900 to 700 K, at no pressure. r²SCAN relaxed the cells to zero pressure, though a cube keeps a shear stress of about 1 GPa, and aged them: it put a vacancy (neutral, and +2) or a proton at each O, or a hydride beside each metal atom, relaxed, undid that and relaxed again, and kept any form that was over 0.04 eV lower with no O–O or metal–metal bond. A wider search can still find lower ones. A sputtered or ALD film isn't made so, and its structure may differ.", "known_errors": "At 14 sites of seven such defects in two compositions, r²SCAN's search was repeated with about twice the starts and paths. Two, of F and Cl in an O's place, found lower starts and hadn't ended. Of the others' 14 lowest barriers, eight stayed within 0.05 eV, and six fell, by 3 to 23%, so a lower hop is often missed. Converged again in cells four times as large, in r²SCAN at the lower cutoff, 13 barriers moved by 0.06 eV (root mean square; 4% of their mean), and one of them by about 20%. Another, which moves 26 atoms, didn't converge there. At the same structures, 94 r²SCAN barriers, none of them O₂'s, differed in VASP by 0.05 eV (root mean square; 4% of their mean), and the oxide ion's by 9%. Against the RPA at the same structures, 131 barriers of F, Cl, N₂ and the oxide ion differed by 8% in r²SCAN, 4% in HSE06, 5% in DD-PBE0 and 14% in HISS (root mean squares, over their mean of 1.3 eV). These defects' prefactors weren't tested, and nor was the harmonic approximation.", "lab_check": "We know of no measured barrier or rate that is surely this defect's, so these values are unchecked.", "cell": {"atoms": "In24 Ga48 O108", "side_Å": 13.07, "film's_density_g/cm³": 5.82}, "site": "cell 6, site 92, an O that was chosen at random, apart from its cell's others", "charges": [{"charge": "−1", "start": {"it_is": "a chloride ion", "its_anions": [{"atom": "Cl", "its_metals_(and_how_many_O_each_has)": "In at 2.56 Å (5 O), In at 2.56 Å (5 O), In at 2.73 Å (4 O)", "Bader_charge_e": -0.66}]}, "search": "21 relaxations at neighbouring places, 30 NEBs and 18 saddles, some of which may be the same", "hops": [{"hop": "Cl changes places with an O", "its_move_Å": 3.05, "its_metals": {"kept": "In", "lost": "In2", "gained": "InGa2"}, "saddles_on_the_way": 8, "film's_change": {"furthest_move": "Cl by 3.05 Å", "move_over_0.5_Å": "1 Cl, 5 O, 3 In and 2 Ga", "bonds_broken": "5 In–O and 4 Ga–O", "bonds_made": "6 In–O and 2 Ga–O"}, "saddle": {"its_unstable_mode_moves_most": "O", "its_anions": [{"atom": "Cl", "its_metals_(and_how_many_O_each_has)": "In at 2.51 Å (3 O), In at 2.61 Å (4 O), In at 2.68 Å (5 O)", "Bader_charge_e": -0.64}], "moving_O's_metals": "In at 2.13 Å (4 O), In at 2.16 Å (5 O), Ga at 2.21 Å (6 O), Ga at 2.34 Å (5 O)", "atoms_within_3.5_Å_of_the_moving_O_xyz": "O 0.00 0.00 0.00; In 2.05 -0.10 -0.57; In -1.52 -0.84 -1.28; Ga -0.97 1.98 0.12; Ga 0.13 -1.95 1.28; O -1.58 1.31 -1.54; O 1.88 -1.63 0.86; O -1.51 -2.13 0.44; O -0.62 1.72 1.95; O 2.31 1.42 0.82; O -0.35 -0.80 2.75; Cl 0.82 -1.46 -2.43; In 1.26 0.89 2.55; Ga -2.06 0.15 2.34; O -2.87 1.01 0.89; O 0.34 3.29 -0.49; Ga -0.63 1.51 -3.05", "imaginary_wavenumber_cm⁻¹": 92}, "end": {"it_is": "a chloride ion", "its_anions": [{"atom": "Cl", "its_metals_(and_how_many_O_each_has)": "Ga at 2.30 Å (4 O), Ga at 2.43 Å (5 O), In at 2.65 Å (5 O), In at 2.85 Å (6 O)", "Bader_charge_e": -0.68}]}, "end_over_the_start_eV": {"r²SCAN": 0.51, "HSE06": 0.54, "DD-PBE0": 0.54, "HISS": 0.54, "HSE06, relaxed": 0.54}, "barrier_eV": {"r²SCAN": 2.17, "HSE06": 2.12, "DD-PBE0": 2.12, "HISS": 2.13, "HSE06, relaxed": 2.09}, "barrier's_range_across_methods": {"eV": 0.08, "percent_of_their_mean": 4}, "zero-point_change_eV": 0.04, "rates": {"100 °C": {"prefactor_THz": 6.6, "log10_of_the_rate_per_second": {"r²SCAN": -16.5, "HSE06": -15.8, "DD-PBE0": -15.9, "HISS": -15.9, "HSE06, relaxed": -15.4}, "range_in_decades": 1.1}, "250 °C": {"prefactor_THz": 9.5, "log10_of_the_rate_per_second": {"r²SCAN": -7.9, "HSE06": -7.5, "DD-PBE0": -7.5, "HISS": -7.5, "HSE06, relaxed": -7.1}, "range_in_decades": 0.8}, "400 °C": {"prefactor_THz": 11.0, "log10_of_the_rate_per_second": {"r²SCAN": -3.2, "HSE06": -2.8, "DD-PBE0": -2.9, "HISS": -2.9, "HSE06, relaxed": -2.6}, "range_in_decades": 0.6}}}, {"hop": "Cl moves to another place", "its_move_Å": 3.63, "its_metals": {"kept": "In", "lost": "In2", "gained": "In2"}, "saddles_on_the_way": 5, "film's_change": {"furthest_move": "Cl by 3.63 Å", "move_over_0.5_Å": "1 Cl, 7 O, 2 In and 1 Ga", "bonds_broken": "6 In–O and 5 Ga–O", "bonds_made": "6 In–O and 3 Ga–O"}, "saddle": {"its_unstable_mode_moves_most": "Cl", "its_anions": [{"atom": "Cl", "its_metals_(and_how_many_O_each_has)": "In at 2.40 Å (6 O), In at 2.52 Å (6 O)", "Bader_charge_e": -0.66}], "atoms_within_3.5_Å_of_the_moving_Cl_xyz": "Cl 0.00 0.00 0.00; In 1.14 1.00 -1.86; In -0.51 -1.75 1.75; O -1.91 0.00 1.77; O 1.78 1.93 0.10; O 0.09 -0.88 -2.61; Ga -2.91 -0.12 0.21; O -1.12 -2.70 -0.10; O 1.16 -0.11 2.81; Ga -0.45 -2.44 -1.79; Ga -1.29 1.59 2.57; O -2.84 -0.65 -1.61; O 0.20 2.60 2.27; O 1.43 -2.70 1.62", "imaginary_wavenumber_cm⁻¹": 90}, "end": {"it_is": "a chloride ion", "its_anions": [{"atom": "Cl", "its_metals_(and_how_many_O_each_has)": "In at 2.61 Å (6 O), In at 2.67 Å (5 O), In at 2.88 Å (5 O)", "Bader_charge_e": -0.68}]}, "end_over_the_start_eV": {"r²SCAN": 0.69, "HSE06": 0.75, "DD-PBE0": 0.77, "HISS": 0.84, "HSE06, relaxed": 0.73}, "barrier_eV": {"r²SCAN": 2.4, "HSE06": 2.49, "DD-PBE0": 2.51, "HISS": 2.58, "HSE06, relaxed": 2.48}, "barrier's_range_across_methods": {"eV": 0.18, "percent_of_their_mean": 7}, "zero-point_change_eV": -0.01, "rates": {"100 °C": {"prefactor_THz": 13.0, "log10_of_the_rate_per_second": {"r²SCAN": -19.3, "HSE06": -20.5, "DD-PBE0": -20.8, "HISS": -21.8, "HSE06, relaxed": -20.3}, "range_in_decades": 2.5}, "250 °C": {"prefactor_THz": 14.0, "log10_of_the_rate_per_second": {"r²SCAN": -10.0, "HSE06": -10.8, "DD-PBE0": -11.1, "HISS": -11.7, "HSE06, relaxed": -10.7}, "range_in_decades": 1.8}, "400 °C": {"prefactor_THz": 14.0, "log10_of_the_rate_per_second": {"r²SCAN": -4.8, "HSE06": -5.5, "DD-PBE0": -5.7, "HISS": -6.2, "HSE06, relaxed": -5.4}, "range_in_decades": 1.4}}, "notes": ["Much of the cell rearranges on the way, so its barrier and prefactor may depend strongly on the cell's size."]}], "barriers_of_the_other_hops_that_were_found,_in_r²SCAN_at_the_lower_cutoff_eV": [2.64]}], "note_on_the_runs": "A run of rough relaxations has up to four, with the time of all and the steps of the longest.", "run_times": ["rough r²SCAN relaxations of a search, in our DFT code, 6 runs (181 atoms): 166 to 1,017 s each on 4 vCPUs (AMD EPYC, AMD EPYC 9755).", "rough r²SCAN bands, with their saddles and descents, in our DFT code, 30 runs (181 atoms): 298 to 4,405 s each on 4 vCPUs (AMD EPYC, AMD EPYC 9755, Intel Xeon).", "r²SCAN saddle search and single point, in our DFT code, 2 runs (181 atoms): 347 to 463 s each on 8 vCPUs (AMD EPYC, AMD EPYC 9755).", "single points in HSE06, DD-PBE0, HISS, with the search for lower states, in our DFT code, 4 runs (181 atoms): 40 to 41 s each on one H100.", "HSE06 saddle search and single point, in our DFT code, 2 runs (181 atoms): 30 s each on one H100.", "r²SCAN relaxation and single point, in our DFT code, 2 runs (181 atoms): 187 to 530 s each on 8 vCPUs (AMD EPYC, Intel Xeon).", "HSE06 relaxation and single point, in our DFT code, 2 runs (181 atoms): 22 to 23 s each on one H100.", "the whole cell's rough r²SCAN force constants, by finite differences, in our DFT code, 3 runs (181 atoms): 189 to 197 s each on one H100."]}